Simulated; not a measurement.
{"formula": "La2NiSi3", "space_group": "P6/mmm", "property": "Bader charges", "method": {"name": "r²SCAN, with Bader's analysis of the density", "program": "our DFT code", "known_error": "In our tests on over 100 crystals, our DFT code's and VASP's mean charges of an element differed by 0.01 e in the median, and by about 0.3 e at most, in perchlorates, where our DFT code's match a calculation with all the electrons."}, "notes": ["Sites are numbered by element in the order of the structure's list, and are given only where an element's atoms differ by 0.05 e or more.", "A Bader charge is not an oxidation state: in a salt it's usually smaller, and in an alloy it also counts how the atoms share the space.", "Our own script averages the atoms' charges, and gives any maximum of the density on a bond between two like atoms of a non-metal or metalloid to those atoms.", "Electrons between the atoms, as in an electride, count as an atom's unless the density has a maximum there."], "values": {"mean_charges_e": {"La": 1.48, "Ni": -0.77, "Si": -0.73}, "charges_of_unlike_sites_e": {"La1": 1.44, "La2": 1.49}, "mean_basin_volumes_Å3": {"La": 22.2, "Ni": 18.0, "Si": 21.3}}, "structure": {"cell": {"a": 8.122, "c": 4.425}, "sites": [["La", "1a", 0, 0, 0], ["La", "3f", 0.5, 0, 0], ["Ni", "2d", "1/3", "2/3", 0.5], ["Si", "6m", 0.171, 0.342, 0.5]], "relaxed_in": "r²SCAN", "starting_structure": "a guess, made by putting other elements into another crystal's structure, and relaxing or resizing it with learned potentials"}, "ground_state": {"method": "r²SCAN", "program": "our DFT code", "energy_above_hull_meV_per_atom": 0, "magnetic_order": "none"}, "run_times": {"this_property": ["Our DFT code, r²SCAN single point with Bader charges (12 atoms, 396 k-points): 24 s on 4 vCPUs (AMD EPYC)."]}}